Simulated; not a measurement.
{"reaction": "MoO2Br2 + PH3 → MoO2(PH2)Br + HBr", "what": "Protolysis in the gas: the PH2 of PH3 takes the place of Br on Mo, and that leaves with its H.", "about": "One reaction of two uncharged molecules in the gas. The first is a precursor for atomic layer or chemical vapour deposition, a fragment of one or the product of its earlier exchanges, and the other a co-reactant, etchant, by-product or radical that it may meet. Such reactions run where doses overlap, and are only analogues of those on a surface. The reaction was listed by rule, so the same pair may react faster in another way, and its molecules may never have been made. Each is taken as a monomer, though some, such as BH3 and many of Al's, dimerise. Formulas show which atoms are joined, and no multiple bonds.", "method": {"program": "PySCF 2.15.1, in Gaussian basis sets with density fitting. Elements beyond Kr have scalar-relativistic core potentials, and lighter ones no relativity.", "search": "The learned potential OrbMol-v2 searched each molecule's shapes, conformers and spins. It sought the path from random guesses with the bonds half made, and by drawing the free molecules together, and followed each saddle down on both sides. Isomers of one complex are taken to interconvert freely.", "structures": "The lowest few forms of each molecule and the lowest path's saddles were relaxed in ωB97X-D3(BJ), in def2-TZVP with def2-SVP on C and H. So were that path's intermediates, and the reactants' complex and the deepest one where the potential binds them by over 34 kJ/mol, in one whole spin. That functional also gave the harmonic vibrations (by finite differences), the dipoles, the Mayer bond orders and the Hirshfeld charges, whose free atoms are spherical, spin-restricted Hartree–Fock ones.", "energies": "Single points on those structures in def2-TZVPD, with no counterpoise correction. ωB97M-V is the main method, and each molecule has the spin that is lowest in it. Open shells are unrestricted, and so is a singlet saddle, pair's complex or molecule with a partly filled d shell, where ωB97X-D3(BJ) finds that lower. Those states were tested for stability only in that functional, from which the others start. The d⁰ molecules of Cr, Ru and Os were tested too, unless a doubt says otherwise, but are taken as open shells only where all four functionals prefer that by 8 kJ/mol or more, since exact exchange favours it. Other singlet molecules are restricted and untested. r²SCAN has no exact exchange, and usually puts barriers too low. Spin–orbit coupling is left out, but for the levels of free O, OH and halogen atoms, which are from separate first-order PBE0 runs in our DFT code.", "CCSD(T)": "On restricted Hartree–Fock orbitals with a frozen core, in def2-TZVPP, plus MP2's change on going to def2-QZVPP. It isn't extrapolated to a complete basis. Transition metals' outer s and p shells, and the d shells of Ga to Br and In to I, are correlated in these valence bases with no counterpoise correction, which overbinds their saddles and complexes (by up to 26 kJ/mol, or 39%, in a few tests in MP2).", "thermal_terms": "Ideal gases at 1 bar, of rigid rotors with unscaled harmonic vibrations, each in one conformer. The entropy of modes under about 100 cm⁻¹ is damped by Grimme's formula. All the methods share these terms.", "rates": "Transition-state theory from the free reactants over each saddle, with Eckart's tunnelling. That is in series with their meeting, as hard spheres 5 Å across, and with the products' parting, by detailed balance with such a meeting (or for a single product, with its falling apart at kT/h). They're forward rates, in the limit of high pressure, with any complex in a steady state. An error of 10 kJ/mol changes one eightfold at 300 °C. The shared entropies' error can be tenfold too, and isn't in the spread."}, "known_errors": ["Against measurements on small molecules, ωB97M-V missed three of our five marks. Its reaction enthalpies are off by 7 kJ/mol on average (8%) in 27 cases with no transition metal, which passed, and by 20 (24%) in 14 with one, which missed. Its 16 rates of abstraction are off threefold on average, which passed. Its 12 other rates are off twentyfold, and their changes between like cases by 106%, which missed. The worst are its only two of transition metals: Ti(NMe2)4 with NH3 is ten million times too slow, for no known reason, and Fe(CO)4 with H2, which changes spin, 20,000 times too fast. Its 20 activation energies are off by 7 kJ/mol (42%), which missed. In that order CCSD(T), which lacks that Ti case, is off by 6%, 16%, elevenfold, eightfold and 21%. Four more cases have no calculated rate. Nearly all the rates are of silanes and germanes, and none is of Mo, W, Ru, Rh or Ir, nor of an exchange between centres, a silylation, an addition to an oxo or a transfer of O.", "In 47 random cases with a rate, most of them small, a separate search from other random starts gave one over ten times higher in 1 (2%), by 300,000 times, and over ten times lower in 2.", "DFT refines only the potential's lowest saddle for a stage, unless that fails. "], "molecules": {"MoO2Br2": {"spin": "singlet", "reacting_bonds": ["Mo–Br 2.38 Å, order 1.03"], "charges_e": ["Mo +0.83"], "dipole_D": 1.25, "symmetry_number": 2}, "PH3": {"spin": "singlet", "reacting_bonds": ["H–P 1.42 Å, order 0.98"], "dipole_D": 0.72, "symmetry_number": 3}, "MoO2(PH2)Br": {"spin": "singlet", "reacting_bonds": ["Mo–P 2.43 Å, order 1.05"], "charges_e": ["Mo +0.79"], "dipole_D": 2.27, "symmetry_number": 1}, "HBr": {"spin": "singlet", "reacting_bonds": ["H–Br 1.42 Å, order 0.99"], "dipole_D": 0.95, "symmetry_number": 1}}, "reaction_enthalpy_at_298_K_kJ_mol": {"ωB97M-V": 81.1, "PW6B95-D3(BJ)": 83.9, "PBE0-D3(BJ)": 79.7, "r²SCAN-D4": 86.8, "CCSD(T)": 85.2, "range": "7.1 kJ/mol, 9% of their mean size", "signs": "agree"}, "of_which_zero_point_kJ_mol": -4.6, "reaction_entropy_at_298_K_J_mol_K": 4.1, "ωB97M-V_reaction_free_energy_at_1_bar_kJ_mol": {"100 °C": 79.5, "200 °C": 78.7, "300 °C": 77.8, "400 °C": 76.6}, "paths": [{"whole_spin": "singlet", "tries": 192, "path": "The lowest found. A lower one may exist.", "stages": [{"saddle_between": "the reactants' complex and the products' complex, by descents in DFT", "imaginary_mode_cm-1": "632i", "enthalpy_over_the_free_reactants_at_298_K_kJ_mol": {"ωB97M-V": 121.6, "PW6B95-D3(BJ)": 114.9, "PBE0-D3(BJ)": 100.7, "r²SCAN-D4": 108.9, "CCSD(T)": 117.1, "range": "20.9 kJ/mol, 19% of their mean size", "signs": "agree"}, "of_which_zero_point_kJ_mol": -2.5, "entropy_at_298_K_J_mol_K": -142.3, "parting": ["Mo–Br 2.75 Å, order 0.51", "H–P 1.84 Å, order 0.31"], "forming": ["Mo–P 2.53 Å, order 0.85", "H–Br 1.57 Å, order 0.64"], "charge_on_the_first_reactants_atoms_e": -0.09, "structure_Å": "Mo 0.00 0.00 0.00; Br -1.45 2.10 -1.04; Br -1.21 -1.14 -1.80; O 1.58 0.17 -0.46; O -0.06 -1.13 1.23; P -0.05 1.94 1.62; H 0.95 1.68 2.59; H -1.19 1.57 2.37; H -0.77 2.82 0.18"}]}], "rates": {"°C": [100, 200, 300, 400], "log10_rate_constant_cm3_per_molecule_and_s": {"ωB97M-V": [-30.8, -27.0, -24.6, -22.8], "PW6B95-D3(BJ)": [-29.8, -26.3, -24.0, -22.3], "PBE0-D3(BJ)": [-27.9, -24.7, -22.7, -21.2], "r²SCAN-D4": [-29.0, -25.6, -23.4, -21.8], "CCSD(T)": [-30.1, -26.5, -24.2, -22.4], "range": [2.9, 2.3, 1.9, 1.6]}, "ωB97M-V_log10_chance_per_collision": [-21.4, -17.7, -15.3, -13.5], "ωB97M-V_limited_at_300_°C_by": "a saddle", "ωB97M-V_tunnelling_factor_at_the_highest_saddle": [1.3, 1.2, 1.1, 1.1]}, "run_times": ["search over shapes, conformers and spins, with the learned potential OrbMol-v2, 4 runs (2 to 7 atoms): 14 to 19 s each on 4 vCPUs (AMD EPYC, Intel Xeon).", "ωB97X-D3(BJ) relaxations and vibrations, and single points in four functionals, in PySCF, 2 runs (5 to 7 atoms): 280 to 513 s each on 8 vCPUs (AMD EPYC).", "ωB97X-D3(BJ) relaxations and vibrations, and single points in four functionals, in PySCF, 2 runs (2 to 4 atoms): 10 to 21 s each on 4 vCPUs (AMD EPYC).", "search for a reaction's path, with the learned potential OrbMol-v2, 2 runs (9 atoms): 160 to 292 s each on 16 vCPUs (Intel Xeon).", "ωB97X-D3(BJ) saddle search and vibrations, and single points in four functionals, in PySCF (9 atoms): 2,431 s on 8 vCPUs (AMD EPYC).", "CCSD(T) in a triple-zeta basis, and MP2 in that and a quadruple-zeta one, in PySCF (9 atoms): 1,713 s on 16 vCPUs (AMD EPYC).", "CCSD(T) in a triple-zeta basis, and MP2 in that and a quadruple-zeta one, in PySCF, 2 runs (5 to 7 atoms): 796 to 1,027 s each on 8 vCPUs (AMD EPYC).", "CCSD(T) in a triple-zeta basis, and MP2 in that and a quadruple-zeta one, in PySCF, 2 runs (2 to 4 atoms): 6 to 7 s each on 4 vCPUs (AMD EPYC)."]}